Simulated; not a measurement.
{"material": "F-43m SiC(111)B on Fm-3m ZrO₂(111)", "family": "junctions of semiconductors and insulators", "design": {"substrate": "ZrO2 Fm-3m", "film": "SiC", "fit": 1}, "method": "One abrupt interface between two stoichiometric slabs in vacuum, at 0 K, with the film strained to the substrate. Indices are on the axes of each space group's standard setting. Each crystal was relaxed beforehand in r²SCAN+rVV10 in VASP. The learned potential PET-MAD ranked its faces and endings, and with D3 chose the arrangement, and but for magnetic metals and some other magnets set the film's thinning and inner displacements and each slab's far face, which DFT holds as they are. r²SCAN+rVV10 in our DFT code (PAW, 480 eV, dipole correction) relaxed up to 6 Å on each side of the interface, and the same atoms of each slab alone, for up to three pairs of endings. The values are those of the pair with the highest work of separation less the cost of its two cuts, which is the potential's less what the bare slabs gain in DFT. Band edges are those of the unstrained bulk crystals in HSE06, plus any spin–orbit shift from r²SCAN in VASP, lined up by the atoms' potentials in each slab's middle, and followed to the interface along any field there.", "check_against_measurements": {"summary": "The valence offsets were compared with published measurements on 103 pairs, whatever face was measured, and the conduction offsets on 40, many of them derived from measured gaps. They were 0.91 and 0.93 eV off (root mean square). Half of the valence offsets were within 0.38 eV, but 19 missed by over 1 eV, and the worst by 3.9 eV. Sorted afterwards, those with a face that is said to be made neutral by a partly filled plane, or with a warning of a field, did no better than predicting no change, and those with a gap of over 6 eV were about 1.2 eV off. The work and the dipole are unchecked. About a fifth of the library was added after this comparison: most of its magnets, ordered alloys and semimetals, every crystal of over 24 atoms, and those with Pr, Nd or a noble gas.", "properties": {"valence offset": {"bar": "missed, with a mean error in a change of 0.92 eV, against a bar of 0.35 and 1.76 for predicting no change", "least_change_taken_as_resolved": "0.95 eV"}, "conduction offset": {"bar": "missed, with a mean error in a change of 0.70 eV, against a bar of 0.35 and 1.42 for predicting no change", "least_change_taken_as_resolved": "0.95 eV"}}}, "known_limit": "Our DFT code often warns that a k-mesh, which is shifted off Γ, lacks the crystal's symmetry. For 107 bulk crystals with that warning, the HSE06 gaps were within 0.1 eV of VASP's. Its effect on the slabs is untested.", "warnings": ["Nothing tests how far the two crystals would react in time, or whether this interface could be grown. Other faces, endings or oxygen contents can give very different values."], "caution": "Some of these results are doubtful; see the notes after them.", "substrate": {"formula": "ZrO2", "space_group": "Fm-3m", "lattice_lengths_A": [5.081, 5.081, 5.081], "face": "(111)", "cells_in_the_ending": 1, "outer_planes_before_relaxing": "O, Zr at 0.7 Å, O at 1.5 Å, O at 2.9 Å", "on_the_relaxed_bare_face": "each element's outermost atom lies at a depth of 0.0 Å for O and 0.8 Å for Zr", "hse06_gap_eV": 5.0, "r2scan_rvv10_gap_without_spin_orbit_coupling_eV": 3.89, "spin_orbit_coupling_included": true, "bare_ionisation_energy_eV": 7.88, "bare_electron_affinity_eV": 2.89}, "film": {"formula": "SiC", "space_group": "F-43m", "lattice_lengths_A": [4.35, 4.35, 4.35], "face": "(111)B", "cells_in_the_ending": 4, "outer_planes_before_relaxing": "C₃, Si₄ at 0.6 Å, C₄ at 2.5 Å", "on_the_relaxed_bare_face": "each element's outermost atom lies at a depth of 0.0 Å for C and 0.5 Å for Si", "note": "The lattice lengths are the unstrained crystal's, and the bare levels the strained film's.", "hse06_gap_eV": 2.22, "r2scan_rvv10_gap_without_spin_orbit_coupling_eV": 1.68, "spin_orbit_coupling_included": false, "bare_ionisation_energy_eV": 7.71, "bare_electron_affinity_eV": 5.49}, "fit": "4 cells of SiC(111)B on 3 of ZrO₂(111), with [1-10] along [1-21], in 33.5 Å² and 135 atoms; the film is strained by +1.1% and +1.1% in the plane and −0.1% along its normal", "values": {"valence_offset_eV": 2.01, "conduction_offset_eV": -0.77, "work_of_separation_J_per_m2": 2.63, "shortest_distance_across_A": 1.95, "interface_dipole_eV": 1.83, "alignment": "straddling (type I), with the lower conduction edge in SiC and the higher valence edge in SiC"}, "standard_errors": {"valence_offset_eV": 0.07, "conduction_offset_eV": 0.07, "interface_dipole_eV": 0.07}, "definitions": {"valence_offset_eV": "The film's valence edge less the substrate's.", "conduction_offset_eV": "The film's conduction edge less the substrate's.", "work_of_separation_J_per_m2": "The energy to part the interface into two relaxed slabs, with the film still strained.", "shortest_distance_across_A": "The shortest distance between an atom of the substrate and one of the film.", "interface_dipole_eV": "How far joining raises the film's levels against the substrate's, from where a common vacuum level puts them.", "standard_errors": "Rough allowances for tied endings, a field in a slab, charge in r²SCAN's bands or a semimetal's gap on the k-mesh. They aren't statistical, and leave out the method's own error."}, "search": ["the learned potential PET-MAD, with D3's dispersion, relaxed 32 placings of 2 pairs of endings, and has a work of separation of 2.65 J/m² for this one", "ZrO₂ ends, before relaxing and in one cell of its face, in O, Zr at 0.7 Å, O at 1.5 Å, O at 2.9 Å", "SiC(111)B is made neutral by a partly filled outer plane, and ends, before relaxing and in 4 cells of its face, in C₃, Si₄ at 0.6 Å, C₄ at 2.5 Å"], "other_endings": ["in the same DFT with SiC ending in Si, C₄ at 1.9 Å, Si₄ at 2.5 Å, which ranks 1.14 J/m² behind: valence offset +3.68 eV, conduction offset +0.91 eV, dipole +1.82 eV and work of separation 1.31 J/m², with a bare ionisation energy of 6.02 eV for SiC and Si–O nearest across (its joined cell's furthest atom, of Si, moved 2.05 Å; less sure, for a field in a slab, next to no gap in the joined cell, states deep in a bare slab's gap, a rearranged joined cell and a rearranged bare slab)"], "bonding": "shortest distance across 1.95 Å (Si–O, the film's atom first); contacts within 1.17 times their covalent radii and 0.7 Å of both atoms' shortest: Si–O 8.9 per nm² at 1.95 Å, C–Zr 8.9 per nm² at 2.52 Å", "structure": {"cell_A": [[0.0, 6.223, 0.0], [-5.389, -3.111, 0.0], [0.0, 0.0, 56.0]], "symbols": "O Zr O O Zr O O Zr O O Zr O O Zr O O Zr O O Zr O O Zr O O Zr O O Zr O O Zr O O Zr O O Zr O O Zr O O Zr O O Zr O O Zr O O Zr O O Zr O O Zr O O Zr O C Si Si Si Si C C C C Si Si Si Si C C C C Si Si Si Si C C C C Si Si Si Si C C C C Si Si Si Si C C C C Si Si Si Si C C C C Si Si Si Si C C C C Si Si Si Si C C C C Si Si Si Si C C C", "substrate_atoms": 63, "positions_from_the_learned_potential_A": [[-3.59, 2.07, 6.91], [-3.59, -0.01, 7.7], [-1.79, 1.04, 8.44], [-3.59, -0.0, 9.85], [-1.8, 1.03, 10.59], [-3.59, 2.07, 11.32], [-1.8, 1.04, 12.79], [-3.59, 2.07, 13.53], [-3.59, 0.0, 14.26], [-3.59, 2.07, 15.73], [-3.59, -0.0, 16.46], [-1.8, 1.04, 17.19], [-3.59, -0.0, 18.66], [-1.8, 1.04, 19.39], [-3.59, 2.07, 20.13], [-1.8, 1.04, 21.56], [-3.6, 2.06, 22.29], [-3.45, -0.08, 23.04], [-3.91, 1.89, 24.6], [-3.37, -0.13, 25.18], [-1.8, 1.04, 25.49], [-5.39, -1.04, 6.91], [-0.0, 6.21, 7.7], [-3.59, 4.15, 8.44], [-5.39, 3.11, 9.85], [-3.6, -2.08, 10.59], [-5.39, -1.04, 11.32], [-3.59, -2.07, 12.79], [-5.39, -1.04, 13.53], [-0.0, 0.0, 14.26], [-5.39, -1.04, 15.73], [-0.0, 0.0, 16.46], [-3.59, -2.07, 17.19], [-0.0, 0.0, 18.66], [-3.59, -2.07, 19.39], [-5.39, -1.04, 20.13], [-3.6, -2.07, 21.56], [-5.39, -1.02, 22.29], [-0.0, 0.15, 23.03], [-0.0, 2.44, 24.59], [-0.0, 0.26, 25.17], [-3.59, -2.07, 25.49], [-1.79, 5.19, 6.91], [-1.8, 3.1, 7.7], [-5.39, 1.04, 8.44], [-1.8, 3.11, 9.85], [-0.0, 4.15, 10.59], [-1.8, 5.18, 11.32], [-0.0, 4.15, 12.79], [-1.8, 5.19, 13.53], [-1.8, 3.11, 14.26], [-1.8, 5.19, 15.73], [-1.8, 3.11, 16.46], [-0.0, 4.15, 17.19], [-1.8, 3.11, 18.66], [0.0, 4.15, 19.39], [-1.8, 5.19, 20.13], [-5.39, 1.04, 21.66], [-1.78, 5.18, 22.29], [-1.94, 3.04, 23.04], [-1.48, 5.0, 24.61], [-2.02, 2.98, 25.18], [-0.0, 4.16, 27.77], [-3.6, -2.07, 49.09], [-0.01, 4.15, 48.46], [-5.32, -2.07, 48.21], [-2.74, -0.58, 48.21], [-2.74, 2.66, 48.21], [-3.6, -2.07, 47.4], [-3.62, 1.04, 47.76], [-0.9, 2.61, 47.76], [-0.9, 5.7, 47.76], [-3.61, 1.04, 45.78], [-3.6, -2.07, 45.62], [-0.9, -0.52, 45.78], [-0.9, 2.6, 45.78], [-1.78, 4.16, 45.14], [-1.8, 1.04, 45.19], [-4.51, -0.5, 45.14], [-4.51, 2.58, 45.14], [-1.8, 1.04, 43.25], [-1.8, 4.16, 43.25], [-4.49, 2.6, 43.25], [-4.49, -0.51, 43.25], [-0.0, 4.16, 42.63], [-0.0, 1.04, 42.63], [-2.7, -0.51, 42.63], [-2.7, 2.6, 42.63], [-0.0, 1.04, 40.74], [-0.0, 4.16, 40.74], [-2.7, 2.6, 40.74], [-2.7, -0.51, 40.74], [-3.6, 1.04, 40.12], [-3.6, -2.07, 40.12], [-0.9, -0.51, 40.12], [-0.9, 2.6, 40.12], [-3.6, -2.07, 38.23], [-3.6, 1.04, 38.23], [-0.9, 2.6, 38.23], [-0.9, -0.51, 38.23], [-1.8, 1.04, 37.61], [-1.8, 4.16, 37.61], [-4.49, 2.6, 37.61], [-4.49, -0.51, 37.61], [-1.8, 4.16, 35.73], [-1.8, 1.04, 35.73], [-4.49, -0.51, 35.73], [-4.49, 2.6, 35.73], [-0.0, 1.04, 35.1], [-0.0, 4.16, 35.1], [-2.7, 2.6, 35.1], [-2.7, -0.51, 35.1], [-0.0, 4.16, 33.22], [-0.0, 1.04, 33.22], [-2.7, -0.51, 33.22], [-2.7, 2.6, 33.22], [-3.6, -2.07, 32.6], [-3.6, 1.04, 32.6], [-0.9, 2.6, 32.61], [-0.9, -0.51, 32.61], [-3.58, 1.03, 30.72], [-3.59, -2.07, 30.72], [-0.9, -0.5, 30.72], [-0.92, 2.6, 30.72], [-1.79, 4.18, 30.1], [-1.8, 1.05, 30.11], [-4.51, -0.51, 30.1], [-4.48, 2.58, 30.1], [-1.8, 1.04, 28.18], [-1.9, 4.2, 28.23], [-4.41, 2.66, 28.22], [-4.48, -0.62, 28.23], [-0.01, 0.98, 27.62], [-2.75, -0.47, 27.62], [-2.63, 2.62, 27.62]], "relaxed_positions_A": [[-3.59, 2.07, 6.91], [-3.59, -0.01, 7.7], [-1.79, 1.04, 8.44], [-3.59, -0.0, 9.85], [-1.8, 1.03, 10.59], [-3.59, 2.07, 11.32], [-1.8, 1.04, 12.79], [-3.59, 2.07, 13.53], [-3.59, 0.0, 14.26], [-3.59, 2.07, 15.73], [-3.59, 0.0, 16.46], [-1.8, 1.04, 17.19], [-3.59, 0.0, 18.66], [-1.8, 1.04, 19.39], [-3.59, 2.07, 20.13], [-1.8, 1.04, 21.55], [-3.61, 2.06, 22.32], [-3.46, -0.08, 23.03], [-3.91, 1.89, 24.58], [-3.37, -0.13, 25.19], [-1.8, 1.04, 25.46], [-5.39, -1.04, 6.91], [-0.0, 6.21, 7.7], [-3.59, 4.15, 8.44], [-5.39, 3.11, 9.85], [-3.6, -2.08, 10.59], [-5.39, -1.04, 11.32], [-3.59, -2.07, 12.79], [-5.39, -1.04, 13.53], [0.0, 0.0, 14.26], [-5.39, -1.04, 15.73], [0.0, 0.0, 16.46], [-3.59, -2.07, 17.19], [0.0, 0.0, 18.66], [-3.59, -2.07, 19.39], [-5.39, -1.04, 20.13], [-3.59, -2.07, 21.55], [-5.39, -1.02, 22.32], [0.0, 0.15, 23.03], [-0.0, 2.44, 24.58], [-0.0, 0.25, 25.19], [-3.59, -2.07, 25.44], [-1.79, 5.19, 6.91], [-1.8, 3.1, 7.7], [-5.39, 1.04, 8.44], [-1.8, 3.11, 9.85], [-0.0, 4.15, 10.59], [-1.8, 5.18, 11.32], [0.0, 4.15, 12.79], [-1.8, 5.19, 13.53], [-1.8, 3.11, 14.26], [-1.8, 5.19, 15.73], [-1.8, 3.11, 16.46], [0.0, 4.15, 17.19], [-1.8, 3.11, 18.66], [0.0, 4.15, 19.39], [-1.8, 5.19, 20.13], [-5.39, 1.04, 21.65], [-1.78, 5.17, 22.32], [-1.93, 3.04, 23.03], [-1.48, 5.0, 24.58], [-2.02, 2.99, 25.19], [-0.0, 4.15, 27.78], [-3.6, -2.07, 49.11], [-0.01, 4.15, 48.48], [-5.32, -2.07, 48.24], [-2.73, -0.58, 48.23], [-2.74, 2.65, 48.23], [-3.6, -2.07, 47.42], [-3.62, 1.04, 47.78], [-0.9, 2.61, 47.78], [-0.9, 5.69, 47.79], [-3.61, 1.04, 45.8], [-3.6, -2.07, 45.65], [-0.9, -0.52, 45.8], [-0.9, 2.6, 45.8], [-1.78, 4.15, 45.16], [-1.8, 1.04, 45.21], [-4.5, -0.5, 45.16], [-4.5, 2.58, 45.16], [-1.8, 1.04, 43.27], [-1.8, 4.15, 43.27], [-4.49, 2.6, 43.27], [-4.49, -0.51, 43.27], [-0.0, 4.15, 42.65], [-0.0, 1.04, 42.65], [-2.7, -0.51, 42.65], [-2.7, 2.6, 42.65], [-0.0, 1.04, 40.76], [-0.0, 4.15, 40.76], [-2.7, 2.6, 40.76], [-2.7, -0.51, 40.76], [-3.59, 1.04, 40.14], [-3.59, -2.07, 40.14], [-0.9, -0.51, 40.14], [-0.9, 2.6, 40.14], [-3.59, -2.07, 38.25], [-3.59, 1.04, 38.25], [-0.9, 2.6, 38.25], [-0.9, -0.51, 38.25], [-1.8, 1.04, 37.63], [-1.8, 4.15, 37.63], [-4.49, 2.6, 37.63], [-4.49, -0.51, 37.63], [-1.8, 4.15, 35.75], [-1.8, 1.04, 35.75], [-4.49, -0.51, 35.75], [-4.49, 2.6, 35.75], [-0.0, 1.04, 35.13], [-0.0, 4.15, 35.13], [-2.7, 2.6, 35.13], [-2.7, -0.51, 35.13], [-0.0, 4.15, 33.24], [-0.0, 1.04, 33.24], [-2.7, -0.51, 33.24], [-2.7, 2.6, 33.24], [-3.59, -2.07, 32.62], [-3.6, 1.04, 32.62], [-0.9, 2.6, 32.62], [-0.9, -0.51, 32.62], [-3.58, 1.03, 30.73], [-3.59, -2.07, 30.73], [-0.89, -0.5, 30.73], [-0.91, 2.59, 30.73], [-1.78, 4.17, 30.11], [-1.8, 1.04, 30.12], [-4.51, -0.51, 30.11], [-4.48, 2.57, 30.11], [-1.8, 1.04, 28.2], [-1.89, 4.19, 28.23], [-4.41, 2.66, 28.23], [-4.48, -0.62, 28.23], [-0.01, 0.98, 27.61], [-2.74, -0.48, 27.61], [-2.64, 2.62, 27.61]], "largest_force_eV_per_A": 0.037}, "notes_on_the_results": {"warnings": ["The slab of SiC carries a field, by which its levels are put 0.48 eV higher at the interface than in its middle. The values are less sure for that.", "Alone, the slab of SiC has states deep in its gap, as a face that isn't fully reconstructed does. Its bare levels, the dipole and the work may therefore be far from a real surface's, and so may the line-up where the crystals hardly bond.", "The joined cell has rearranged, moving an atom of O in ZrO₂ by 1.8 Å, and another search could end elsewhere.", "The crystals have begun to react or mix, and the values include that. These atoms have lost at least half of their shortest bonds to their own crystal, and are bonded to the other: 1 O of ZrO₂ (from Zr to Si)."]}, "run_times": ["structure search with the learned potential PET-MAD and D3 (135 atoms): 358 s on 16 vCPUs (Intel Xeon).", "r²SCAN+rVV10 potentials and edges of a bulk crystal in our DFT code, 2 runs (2 to 3 atoms): 3 to 6 s each on 16 vCPUs (AMD EPYC, Intel Xeon).", "HSE06 band edges of a bulk crystal in our DFT code, 2 runs (2 to 3 atoms): 7 to 8 s each on 16 vCPUs (Intel Xeon).", "r²SCAN+rVV10 relaxation of a slab in our DFT code, 5 runs (63 to 135 atoms): 46 to 563 s each on 16 vCPUs (AMD EPYC).", "r²SCAN+rVV10 single point of a slab in our DFT code, 5 runs (63 to 135 atoms): 27 to 103 s each on 16 vCPUs (AMD EPYC, Intel Xeon)."]}